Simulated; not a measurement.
{"property": "local vibrational modes of a defect", "host": "bixbyite In₂O₃", "formula": "In2O3", "defect": "C on a site of O paired with C on a site of O", "symbol": "C_O–C_O", "charge": "+4", "space_group_of_the_host": "Ia-3", "series": ["Local modes of C on a site of O paired with another defect, in bixbyite In₂O₃", "Local modes of C_O–C_O in bixbyite In₂O₃, by charge", "Local modes of C_O–C_O(+4) across hosts"], "method": "Every value is calculated by DFT, and not measured, in the plane-wave PAW program VASP 6.6.1, and is in the meta-GGA r²SCAN unless it's under another method's name. The cell has 80 sites, on the lattice of r²SCAN in our DFT code, with one mean-value k-point, a cutoff of 500 eV and the PAW files C_GW_new, In_d and O_GW_new. Its charge has a uniform background, and its forces no correction for that. Each run began with a rough one in PBEsol, from neutral atoms, whose mismatch in charge can set off a BRMIX warning there. The form and spin that it starts from were the lowest at this charge in HSE06, in a search of many sites, shapes and spins in our DFT code, on an earlier build, in which this charge is stable for some Fermi levels. That leaves out states whose carrier spreads into the host's bands. Such a search misses a lower form in about 4% of cases. r²SCAN relaxed that start, and moved each light atom (C#2 and C#1) by ±0.02 Å along three axes. The other force constants began as the perfect supercell's in r²SCAN, with guessed springs for new bonds. Those that a local mode needs were then calculated, by further moves along it, until at least 95% of it lay along calculated moves. That analysis is by our own code. To compare methods, the screened hybrid HSE06 and the GGAs PBEsol and RPBE were each set to relax the defect in that cell, and to move it there along the highest of those modes, up to three (only the highest of a degenerate set), allowing for a small change in their shape. All keep that one lattice. Each method's own would change its values. There is no dispersion term, spin–orbit coupling, temperature or zero-point expansion of the lattice.", "lab_check": "For modes of heavier atoms, r²SCAN passed a check against 45 measured lines in semiconductors, with none in an oxide. It found no mode for one. Its harmonic values of the rest were 2.0% off on average and 9% at worst, and its changes between defects in one host were 8% off, with the right sign in 269 of the 270 that were over 3%. HSE06 was about 2% off, and PBEsol and RPBE 3 to 4% too low. Over both H and heavier atoms, 45 isotope shifts were 4.6% off. Most of the measured lines were read in abstracts, reviews and tables, and no mode in a gap of the host's bands was among them.", "known_error": "In 95 defects in oxides, nitrides and other crystals with wide gaps, a cell of about twice this size changed local modes by 0.5% on average and 2.6% at most, but for one that relaxed otherwise. A 2×2×2 k-mesh changed those of about 120 defects by 0.2% on average and 3% at most. Harder PAW files at 950 eV changed 115 defects' modes by 0.5% on average and 7% at most. Moving every atom changed three defects' by at most 0.2%. A mode near a band's edge can count as local in one cell and not in another, and one can be missed if it's weakly localised, above all in a gap, or if it lies mostly on a displaced neighbour. Under 1,000 cm⁻¹ HSE06's values, which come from its forces, are now and then rough. ", "definitions": "A local mode here lies outside the perfect crystal's phonon bands (over 1% above their top, or in a gap and 2.5% clear of them), and has at least 30% of its kinetic energy on the light atoms and their neighbours. The defect's other atoms may have modes of their own, which are given apart, and only where they were calculated and lie over 2% above the bands. The point group is that of the atoms within about 3 Å of the defect, to 0.05 Å. Modes that it makes degenerate are given as one, at their mean, since the cell's shape and its k-points can split them, and can lower the point group too. Wavenumbers are harmonic unless they're called anharmonic, and are for each element's commonest isotope. Whether a mode shows in infrared absorption or Raman scattering isn't calculated. A light atom's force constants and own wavenumbers are with every other atom held, along its three principal axes, and aren't lines of a spectrum. Its quartiles are those of the wavenumbers among which its kinetic energy along that axis is shared once all atoms move. Inside the host's bands these are rough, since they rest mostly on the perfect crystal's force constants, and are no sharp lines. A small v is a vacancy.", "notes": ["The perfect host's force constants were calculated with the PAW file In_d_GW in place of In_d.", "The partly guessed force constants suggest a further mode above the host's bands, on the defect's other atoms. It wasn't calculated, and may be false."], "structure_in_r²SCAN": {"shape": "One C lies 0.85 Å from a 4-fold site of O, with 1 C at 1.38 Å, 3 In at 2.12 to 2.29 Å and 2 O at 2.40 to 2.41 Å. One C lies between the sites, with 2 O at 1.34 Å and 1 C at 1.38 Å. A 4-fold site of O is empty, 2.40 Å from the C and 2.82 Å from the C. Those two atoms are 1.38 Å apart.", "point_group": "C1", "atoms_Å": {"C#1": "0.000 0.000 0.000", "C#2": "-1.070 0.597 -0.634", "O#3": "-1.664 0.099 -1.724", "O#4": "-1.694 1.702 -0.201", "In#5": "-0.422 0.710 1.955", "In#6": "1.811 0.643 -1.155", "In#7": "-0.315 -1.919 -1.205"}, "largest_force_left_eV/Å": 0.005}, "electrons_in_r²SCAN": {"net_spin_μB": 0, "least_gap_within_one_spin_at_the_k_point_eV": 2.1, "energies_of_other_net_spins_above_it_unrelaxed_eV": {"2 μB": 2.13}}, "top_of_the_host's_phonon_bands_in_r²SCAN": "628 cm⁻¹, from the force constants of a perfect cell of 160 sites. Those lack the long-range field of the longest longitudinal optical waves, which may lie higher, or in a gap. Without that field a gap among the optical bands can also close, and a mode in it then isn't listed.", "local_modes": [{"r²SCAN_wavenumber_cm⁻¹": 1407, "degeneracy": 1, "lies": "124% above the host's phonon bands", "motion": "It's shared by C#1 and C#2.", "shares_of_its_kinetic_energy": {"C#2": 0.66, "C#1": 0.31}, "moves_for_a_longest_of_1": {"C#1": "0.53 -0.30 0.33", "C#2": "-0.81 0.41 -0.43", "O#3": "0.09 0.01 0.08", "O#4": "0.09 -0.08 0.00"}, "changes_of_bonds_with_those_moves": {"C#2–O#3": -0.66, "C#2–O#4": -0.69, "C#1–C#2": 1.69, "C#1–In#6": -0.17, "C#1–O#3": 0.5, "C#1–O#4": 0.49}, "direction_of_C#2's_move": "18° from a ⟨111⟩ direction", "isotopes_in_r²SCAN": [{"change": "¹³C in place of ¹²C at C#2 and C#1", "wavenumber_cm⁻¹": 1353, "shift_cm⁻¹": -53.5}], "by_method_cm⁻¹": {"r²SCAN": 1407, "HSE06": 1433, "PBEsol": 1391, "RPBE": 1387}, "methods'_range_as_%_of_their_mean": 3.3}, {"r²SCAN_wavenumber_cm⁻¹": 1189, "degeneracy": 1, "lies": "89% above the host's phonon bands", "shares_of_its_kinetic_energy": {"C#2": 0.71, "O#3": 0.14, "O#4": 0.12}, "moves_for_a_longest_of_1": {"C#1": "0.02 -0.08 -0.08", "C#2": "-0.01 0.71 0.71", "O#3": "-0.14 -0.16 -0.32", "O#4": "0.14 -0.30 -0.14"}, "changes_of_bonds_with_those_moves": {"C#2–O#3": 1.22, "C#2–O#4": -1.17, "C#1–In#5": 0.1, "C#1–In#7": -0.1, "C#1–O#3": 0.29, "C#1–O#4": -0.23}, "direction_of_C#2's_move": "0° from a ⟨110⟩ direction", "isotopes_in_r²SCAN": [{"change": "¹³C in place of ¹²C at C#2 and C#1", "wavenumber_cm⁻¹": 1155, "shift_cm⁻¹": -33.6}], "by_method_cm⁻¹": {"r²SCAN": 1189, "HSE06": 1261, "PBEsol": 1198, "RPBE": 1174}, "methods'_range_as_%_of_their_mean": 7.2}, {"r²SCAN_wavenumber_cm⁻¹": 981, "degeneracy": 1, "lies": "56% above the host's phonon bands", "shares_of_its_kinetic_energy": {"O#4": 0.34, "O#3": 0.31, "C#1": 0.29, "C#2": 0.05}, "moves_for_a_longest_of_1": {"C#1": "0.80 -0.37 0.48", "C#2": "0.37 -0.15 0.12", "O#3": "-0.41 -0.34 -0.73", "O#4": "-0.43 0.79 0.29"}, "changes_of_bonds_with_those_moves": {"C#2–O#3": 1.1, "C#2–O#4": 1.2, "C#1–C#2": 0.59, "C#1–In#5": -0.17, "C#1–In#6": -0.3, "C#1–O#3": 1.7, "C#1–O#4": 1.69}, "direction_of_C#1's_move": "18° from a ⟨111⟩ direction", "isotopes_in_r²SCAN": [{"change": "¹³C in place of ¹²C at C#2 and C#1", "wavenumber_cm⁻¹": 968, "shift_cm⁻¹": -12.7}], "by_method_cm⁻¹": {"r²SCAN": 981, "HSE06": 1020, "PBEsol": 974, "RPBE": 961}, "methods'_range_as_%_of_their_mean": 6.0}, {"r²SCAN_wavenumber_cm⁻¹": 815, "degeneracy": 1, "lies": "30% above the host's phonon bands", "shares_of_its_kinetic_energy": {"C#1": 0.52, "C#2": 0.31, "O#3": 0.08, "O#4": 0.07}, "moves_for_a_longest_of_1": {"C#1": "0.35 -0.22 -0.91", "C#2": "-0.49 -0.37 0.47", "O#3": "0.33 0.02 -0.03", "O#4": "-0.02 0.31 -0.08"}, "changes_of_bonds_with_those_moves": {"C#2–O#3": -0.11, "C#2–O#4": 0.16, "C#1–In#5": 1.02, "C#1–In#6": -0.71, "C#1–In#7": -0.62, "C#1–O#3": -0.61, "C#1–O#4": 0.56}, "direction_of_C#1's_move": "24° from a ⟨100⟩ direction", "isotopes_in_r²SCAN": [{"change": "¹³C in place of ¹²C at C#2 and C#1", "wavenumber_cm⁻¹": 788, "shift_cm⁻¹": -26.4}]}, {"r²SCAN_wavenumber_cm⁻¹": 759, "degeneracy": 1, "lies": "21% above the host's phonon bands", "motion": "It's shared by C#1 and C#2.", "shares_of_its_kinetic_energy": {"C#2": 0.41, "C#1": 0.39, "O#4": 0.1, "O#3": 0.08}, "moves_for_a_longest_of_1": {"C#1": "0.04 0.75 0.61", "C#2": "-0.58 -0.66 0.48", "O#3": "-0.08 0.14 -0.34", "O#4": "0.42 -0.02 -0.11"}, "changes_of_bonds_with_those_moves": {"C#2–O#3": 0.14, "C#2–O#4": -0.13, "C#1–In#5": -0.84, "C#1–In#7": 0.97, "C#1–O#3": 0.74, "C#1–O#4": -0.75}, "direction_of_C#2's_move": "7° from a ⟨111⟩ direction", "isotopes_in_r²SCAN": [{"change": "¹³C in place of ¹²C at C#2 and C#1", "wavenumber_cm⁻¹": 735, "shift_cm⁻¹": -23.7}]}, {"r²SCAN_wavenumber_cm⁻¹": 710, "degeneracy": 1, "lies": "13% above the host's phonon bands", "shares_of_its_kinetic_energy": {"O#3": 0.37, "O#4": 0.34, "C#1": 0.18, "C#2": 0.08}, "moves_for_a_longest_of_1": {"C#1": "0.69 -0.34 0.19", "C#2": "0.31 -0.31 0.33", "O#3": "-0.44 0.81 0.39", "O#4": "-0.40 -0.38 -0.78"}, "changes_of_bonds_with_those_moves": {"C#2–O#3": -0.14, "C#1–C#2": 0.25, "C#1–In#6": -0.38, "C#1–In#7": -0.1, "C#1–O#3": 0.69, "C#1–O#4": 0.82}, "isotopes_in_r²SCAN": [{"change": "¹³C in place of ¹²C at C#2 and C#1", "wavenumber_cm⁻¹": 702, "shift_cm⁻¹": -7.6}]}], "light_atoms_in_r²SCAN": [{"atom": "C#2", "neighbours_Å": {"O#3": 1.337, "O#4": 1.341, "C#1": 1.379}, "principal_axes": [{"axis": "-0.81 0.40 -0.43", "force_constant_eV/Å²": 61.8, "own_wavenumber_cm⁻¹": 1183, "quartiles_cm⁻¹": [710, 1410, 1410]}, {"axis": "-0.02 0.72 0.70", "force_constant_eV/Å²": 46.5, "own_wavenumber_cm⁻¹": 1026, "quartiles_cm⁻¹": [530, 1190, 1190]}, {"axis": "0.58 0.57 -0.57", "force_constant_eV/Å²": 21.2, "own_wavenumber_cm⁻¹": 694, "quartiles_cm⁻¹": [530, 760, 810]}]}, {"atom": "C#1", "neighbours_Å": {"C#2": 1.379, "In#5": 2.122, "In#6": 2.242, "In#7": 2.288, "O#3": 2.398, "O#4": 2.41}, "principal_axes": [{"axis": "-0.77 0.40 -0.49", "force_constant_eV/Å²": 44.2, "own_wavenumber_cm⁻¹": 1001, "quartiles_cm⁻¹": [710, 980, 1410]}, {"axis": "-0.32 0.43 0.85", "force_constant_eV/Å²": 23.9, "own_wavenumber_cm⁻¹": 735, "quartiles_cm⁻¹": [760, 810, 810]}, {"axis": "0.55 0.81 -0.20", "force_constant_eV/Å²": 10.3, "own_wavenumber_cm⁻¹": 484, "quartiles_cm⁻¹": [340, 440, 540]}]}], "bonds_by_method_Å": {"mean from C#2 to O#3 and O#4": {"r²SCAN": 1.339, "HSE06": 1.327, "PBEsol": 1.338, "RPBE": 1.346}, "C#1–C#2": {"r²SCAN": 1.379, "HSE06": 1.381, "PBEsol": 1.388, "RPBE": 1.387}}, "host_crystal": {"primitive_cell_Å": ["5.0785 5.0785 5.0785", "5.0785 -5.0785 -5.0785", "-5.0785 5.0785 -5.0785"], "supercell_matrices": {"80 sites": [[1, 0, 1], [0, 1, 1], [-1, -1, 0]]}}, "run_times": ["r²SCAN relaxation, force constants and local modes, in VASP, in the small cell (80 atoms): 4,379 s on 16 vCPUs (Intel Xeon).", "HSE06 relaxation and displacements, in VASP, in the small cell (80 atoms): 4,515 s on 32 vCPUs (AMD EPYC).", "PBEsol relaxation and displacements, in VASP, in the small cell (80 atoms): 546 s on 16 vCPUs (AMD EPYC).", "RPBE relaxation and displacements, in VASP, in the small cell (80 atoms): 869 s on 16 vCPUs (AMD EPYC).", "r²SCAN single point at another spin, in VASP, in the small cell (80 atoms): 240 s on 16 vCPUs (AMD EPYC)."]}